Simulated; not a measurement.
{"series": "added HBr (1/3 for each (1×1) cell), on bare (110) faces of the class: oxide", "what_changes": "the material, and with it the slab's cell and thickness", "about": "These values are gathered from the members' own records, and the series may have further members that aren't given here. A pair of members is compared in the methods that have both. The methods disagree on it if two put it in opposite orders, each by more than any stated margin, and it's otherwise too close to tell if one is within that margin. Signs are counted likewise. A percentage is null where the mean size is within the margin. Agreement between methods doesn't show that they're right.", "quantities": [{"quantity": "the mean energy of HBr(g) → HBr(surface, split or whole), in eV", "methods_and_checks": ["r²SCAN+rVV10, on the lowest structures that a search on learned potentials and DFT's relaxations found. A mean or a change counts from the starting surface. RPBE, rev-vdW-DF2 and HSE06 are single points on the r²SCAN+rVV10 structures and lattice, and of those only rev-vdW-DF2 has dispersion. The cell keeps the untreated lattice, so a modified layer can be strained. Energies have no zero-point, thermal or spin–orbit terms, and none is a barrier. These values haven't been checked against measurements."], "members": [{"member": "bare rutile GeO₂(110), at 1.9 per nm²", "note": "The added atoms lie on the surface, and break none of its back bonds. Still whole: 0 of the 2 HBr.", "r²SCAN+rVV10": -1.92, "RPBE": -0.96, "rev-vdW-DF2": -1.65, "HSE06": -1.56}, {"member": "bare rutile SnO₂(110), at 1.6 per nm²", "note": "The added atoms lie on the surface, and break none of its back bonds. Still whole: 0 of the 2 HBr.", "r²SCAN+rVV10": -2.65, "RPBE": -1.66, "rev-vdW-DF2": -2.28, "HSE06": -2.32}, {"member": "bare rutile TiO₂(110), at 1.7 per nm²", "note": "The added atoms lie on the surface, and break none of its back bonds. Still whole: 0 of the 2 HBr.", "r²SCAN+rVV10": -1.55, "RPBE": -0.68, "rev-vdW-DF2": -1.33, "HSE06": -1.21}], "agreement": {"margin": 0.03, "all methods": {"on_each_member's_sign": {"agree": 3, "disagree": 0}, "on_each_pair's_order": {"agree": 3, "disagree": 0}}, "RPBE against r²SCAN+rVV10": {"on_each_member's_sign": {"agree": 3, "disagree": 0}, "on_each_pair's_order": {"agree": 3, "disagree": 0}, "mean_difference": 0.94, "mean_absolute_difference_as_percent_of_the_mean_size": 46.1, "mean_absolute_difference_in_changes_between_members_as_percent_of_their_mean_size": 10.9}, "rev-vdW-DF2 against r²SCAN+rVV10": {"on_each_member's_sign": {"agree": 3, "disagree": 0}, "on_each_pair's_order": {"agree": 3, "disagree": 0}, "mean_difference": 0.287, "mean_absolute_difference_as_percent_of_the_mean_size": 14.1, "mean_absolute_difference_in_changes_between_members_as_percent_of_their_mean_size": 13.6}, "HSE06 against r²SCAN+rVV10": {"on_each_member's_sign": {"agree": 3, "disagree": 0}, "on_each_pair's_order": {"agree": 3, "disagree": 0}, "mean_difference": 0.343, "mean_absolute_difference_as_percent_of_the_mean_size": 16.8, "mean_absolute_difference_in_changes_between_members_as_percent_of_their_mean_size": 2.7}}}, {"quantity": "the rise of the vacuum level over the slab's inside, in eV", "methods_and_checks": ["r²SCAN+rVV10, on the lowest structures that a search on learned potentials and DFT's relaxations found. A mean or a change counts from the starting surface. RPBE, rev-vdW-DF2 and HSE06 are single points on the r²SCAN+rVV10 structures and lattice, and of those only rev-vdW-DF2 has dispersion. The cell keeps the untreated lattice, so a modified layer can be strained. Energies have no zero-point, thermal or spin–orbit terms, and none is a barrier. These values haven't been checked against measurements."], "members": [{"member": "bare rutile GeO₂(110), at 1.9 per nm²", "r²SCAN+rVV10": -0.24, "RPBE": -0.19, "rev-vdW-DF2": -0.26, "HSE06": -0.25}, {"member": "bare rutile SnO₂(110), at 1.6 per nm²", "r²SCAN+rVV10": -0.09, "RPBE": -0.04, "rev-vdW-DF2": -0.1, "HSE06": -0.12}, {"member": "bare rutile TiO₂(110), at 1.7 per nm²", "r²SCAN+rVV10": 0.28, "RPBE": 0.32, "rev-vdW-DF2": 0.22, "HSE06": 0.29}], "agreement": {"margin": 0.03, "all methods": {"on_each_member's_sign": {"agree": 3, "disagree": 0}, "on_each_pair's_order": {"agree": 3, "disagree": 0}}, "RPBE against r²SCAN+rVV10": {"on_each_member's_sign": {"agree": 3, "disagree": 0}, "on_each_pair's_order": {"agree": 3, "disagree": 0}, "mean_difference": 0.0467, "mean_absolute_difference_as_percent_of_the_mean_size": 23.0, "mean_absolute_difference_in_changes_between_members_as_percent_of_their_mean_size": 1.9}, "rev-vdW-DF2 against r²SCAN+rVV10": {"on_each_member's_sign": {"agree": 3, "disagree": 0}, "on_each_pair's_order": {"agree": 3, "disagree": 0}, "mean_difference": -0.03, "mean_absolute_difference_as_percent_of_the_mean_size": 14.8, "mean_absolute_difference_in_changes_between_members_as_percent_of_their_mean_size": 9.6}, "HSE06 against r²SCAN+rVV10": {"on_each_member's_sign": {"agree": 3, "disagree": 0}, "on_each_pair's_order": {"agree": 3, "disagree": 0}, "mean_difference": -0.01, "mean_absolute_difference_as_percent_of_the_mean_size": 8.2, "mean_absolute_difference_in_changes_between_members_as_percent_of_their_mean_size": 7.7}}}]}